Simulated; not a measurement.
{"formula": "In2SiS3", "space_group": "P-1", "property": "orbital make-up of the electronic states", "method": {"name": "r²SCAN+rVV10, with Löwdin's projections of the states", "program": "our DFT code", "known_error": "In our tests on 61 crystals, our DFT code and VASP agreed within 0.05 eV on a centre and 1 point on a share nine times in ten, but another choice of orbitals often changes a share by 10 to 60% of itself, and typically moves a centre by 0.1 eV, or by 0.3 for an early metal's d and 0.7 for a metal's p."}, "notes": ["Our DFT code projects the states on free atoms' orbitals, made orthogonal by Löwdin's method, and our own script averages over energy, so counts and shares are approximate.", "A shell's centre is the mean energy of the middle 80% of its filled states, over all its element's atoms, and its marks are the means around their 10% and 90% points. Its count includes its share of the bonds, so a formally empty shell has one too.", "Energies are from the valence-band top, and states are counted down to −17 eV. A shell may have gaps between its marks, so its centre is a mean and needn't be a level. Weight in a distant band can pull a mark far out, and the centre too.", "The shares of the highest filled and the lowest empty state are means over any states that are degenerate with them. Those within 0.3 eV can differ, since a flatter band nearby can outweigh that state.", "The rest of the states lies in shells that aren't named, such as most elements' outer s, or in no orbital, as between the atoms.", "These states are calculated without spin–orbit coupling, which would split In 5p."], "caution": "The crystal's structure or ground state is in some doubt; see the notes after the results.", "values": {"filled_shells": {"In 5s": {"electrons_per_atom": 1.7, "centre_eV": -3.67, "lower_mark_eV": -6.5, "upper_mark_eV": -0.9}, "In 5p": {"electrons_per_atom": 1.1, "centre_eV": null, "lower_mark_eV": null, "upper_mark_eV": -1.4}, "Si 3p": {"electrons_per_atom": 2.2, "centre_eV": null, "lower_mark_eV": null, "upper_mark_eV": -3.9}, "S 3p": {"electrons_per_atom": 4.6, "centre_eV": -3.89, "lower_mark_eV": -7.0, "upper_mark_eV": -1.9}}, "shares_within_0.3_eV_of_the_valence_band_top_percent": {"In 5s": 47, "S 3p": 37, "In 5p": 12, "Si 3p": 1, "the rest": 4}, "shares_within_0.3_eV_of_the_conduction_band_bottom_percent": {"In 5p": 63, "S 3p": 11, "In 5s": 7, "Si 3p": 6, "the rest": 13}, "shares_of_the_highest_filled_state_percent": {"In 5s": 46, "S 3p": 38, "In 5p": 12, "the rest": 4}, "shares_of_the_lowest_empty_state_percent": {"In 5p": 65, "S 3p": 9, "In 5s": 7, "Si 3p": 6, "the rest": 12}}, "structure": {"cell": {"a": 6.379, "b": 6.73, "c": 8.462, "alpha": 107.47, "beta": 94.14, "gamma": 116.65}, "sites": [["In", "2i", 0.0952, 0.361, 0.1767], ["In", "2i", 0.3612, 0.2504, 0.5639], ["Si", "2i", 0.4534, 0.0316, 0.1673], ["S", "2i", 0.1092, 0.9488, 0.2095], ["S", "2i", 0.279, 0.8249, 0.6094], ["S", "2i", 0.4385, 0.728, 0.9718]], "relaxed_in": "r²SCAN+rVV10", "starting_structure": "a guess, made by putting other elements into another crystal's structure, and relaxing or resizing it with learned potentials"}, "ground_state": {"method": "r²SCAN+rVV10", "program": "our DFT code", "energy_above_hull_meV_per_atom": 83, "magnetic_order": "none"}, "notes_on_the_results": {"notes": ["Part of In 5p lies far down, among the s bands, which pull its lower mark down to −13.5 eV, and can pull its centre too, which comes out at −4.56 eV, so neither is given as a value.", "Part of Si 3p lies far down, among the s bands, which pull its lower mark down to −14.4 eV, and can pull its centre too, which comes out at −8.22 eV, so neither is given as a value.", "The remaining notes are on the crystal's structure and ground state.", "The crystal's strongest bonds, judged by their lengths, formed layers before its relaxation, and now form a three-dimensional network.", "At its size, the gap in r²SCAN+rVV10 is typically 20 to 40% too narrow, by our tests, and can be under half the real one."]}, "run_times": {"this_property": ["Our DFT code, r²SCAN+rVV10 single point with density of states (12 atoms, 144 k-points, 700-point k-mesh for the density of states): 28 s on 16 vCPUs (AMD EPYC)."]}}